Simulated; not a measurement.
{"material": "RuAl", "structure_type": "CsCl type", "space_group": "Pm-3m (221)", "method": "Plane-wave PAW DFT in our DFT code, on a perfect, fully ordered crystal. r²SCAN, PBEsol and RPBE each relaxed it at 0 K within its space group, and searched its primitive cell for a lower electronic or magnetic state. Each keeps its own lattice. The main method is r²SCAN, whose lattice and moments any further method takes, with no such search. Spin–orbit coupling is left out unless it's named. The values are thermal means at 295 K over the interpolated bands' Fermi surface, of both spins. ρλ is the resistivity times the mean free path if every state has the same path, and at equal specularity and reflection a lower one usually means that walls and grain boundaries cost less. Its mean is that of the mean conductivity. The ballistic conductance is per area of the named plane. Sheets are counted in the double-zone scheme where the space group sticks bands together. VASP's values are at 0 K, by linear tetrahedra on its own bands. A separate HSE06 run did search for a lower state, and the doubts give its result. These values have no lab check of their own.", "conventional_cell_by_method": {"r²SCAN": {"a_A": 2.983}, "PBEsol": {"a_A": 2.9761}, "RPBE": {"a_A": 3.0215}}, "primitive_cell_in_r²SCAN": {"vectors_A": [[2.983, 0.0, 0.0], [0.0, 2.983, 0.0], [0.0, 0.0, 2.983]], "fractional_sites": [["Ru", 0.0, 0.0, 0.0], ["Al", 0.5, 0.5, 0.5]]}, "doubts": ["Some of these results are doubtful; see the notes after them."], "by_method": {"r²SCAN": {"rho_lambda_1e-16_ohm_m2": 5.57, "ballistic_conductance_1e15_S_m2": {"(001)": 1.27, "(110)": 1.36, "(111)": 1.39, "mean over all planes": 1.35}, "area_of_both_spins_per_A2": 54.9, "mean_speed_1e5_m_s": 7.31, "states_per_eV_and_atom": 0.775}, "PBEsol": {"rho_lambda_1e-16_ohm_m2": 5.53, "ballistic_conductance_1e15_S_m2": {"(001)": 1.28, "(110)": 1.37, "(111)": 1.39, "mean over all planes": 1.36}, "area_of_both_spins_per_A2": 55.2, "mean_speed_1e5_m_s": 7.02, "states_per_eV_and_atom": 0.793}, "RPBE": {"rho_lambda_1e-16_ohm_m2": 5.72, "ballistic_conductance_1e15_S_m2": {"(001)": 1.24, "(110)": 1.33, "(111)": 1.35, "mean over all planes": 1.31}, "area_of_both_spins_per_A2": 53.5, "mean_speed_1e5_m_s": 6.68, "states_per_eV_and_atom": 0.856}, "r²SCAN with spin–orbit coupling": {"rho_lambda_1e-16_ohm_m2": 5.71, "ballistic_conductance_1e15_S_m2": {"(001)": 1.25, "(110)": 1.33, "(111)": 1.35, "mean over all planes": 1.31}, "area_of_both_spins_per_A2": 53.5, "mean_speed_1e5_m_s": 7.22, "states_per_eV_and_atom": 0.765}, "LAK": {"rho_lambda_1e-16_ohm_m2": 5.58, "ballistic_conductance_1e15_S_m2": {"(001)": 1.26, "(110)": 1.36, "(111)": 1.39, "mean over all planes": 1.34}, "area_of_both_spins_per_A2": 54.8, "mean_speed_1e5_m_s": 7.36, "states_per_eV_and_atom": 0.772}, "TASK": {"rho_lambda_1e-16_ohm_m2": 5.55, "ballistic_conductance_1e15_S_m2": {"(001)": 1.27, "(110)": 1.37, "(111)": 1.39, "mean over all planes": 1.35}, "area_of_both_spins_per_A2": 55.1, "mean_speed_1e5_m_s": 7.78, "states_per_eV_and_atom": 0.734}, "HSE06": {"rho_lambda_1e-16_ohm_m2": 5.8, "ballistic_conductance_1e15_S_m2": {"(001)": 1.22, "(110)": 1.31, "(111)": 1.34, "mean over all planes": 1.29}, "area_of_both_spins_per_A2": 52.7, "mean_speed_1e5_m_s": 8.68, "states_per_eV_and_atom": 0.685}, "r²SCAN in VASP": {"rho_lambda_1e-16_ohm_m2": 5.58, "ballistic_conductance_1e15_S_m2": {"(001)": 1.27, "(110)": 1.35, "(111)": 1.37, "mean over all planes": 1.35}, "area_of_both_spins_per_A2": 54.8, "mean_speed_1e5_m_s": 7.31, "states_per_eV_and_atom": 0.777}}, "mean_rho_lambda": {"range_across_methods_as_percent_of_their_mean": 4.7, "over_copper's_in_the_same_functional": {"r²SCAN": 0.847, "PBEsol": 0.848, "RPBE": 0.826, "r²SCAN with spin–orbit coupling": 0.867, "LAK": 0.847, "TASK": 0.845, "HSE06": 0.881, "r²SCAN in VASP": 0.849}}, "sheets_in_r²SCAN_at_0_K_with_at_least_1_percent_of_the_area": [{"copies": 1, "form": "closed, around holes", "percent_of_the_area": 34.0, "mean_speed_1e5_m_s": 8.97}, {"copies": 1, "form": "open", "percent_of_the_area": 32.0, "mean_speed_1e5_m_s": 3.55}, {"copies": 1, "form": "closed, around holes", "percent_of_the_area": 23.0, "mean_speed_1e5_m_s": 9.54}, {"copies": 1, "form": "closed, around holes", "percent_of_the_area": 8.0, "mean_speed_1e5_m_s": 10.3}, {"copies": 1, "form": "closed, around holes", "percent_of_the_area": 2.0, "mean_speed_1e5_m_s": 2.65}, {"copies": 1, "form": "closed, around holes", "percent_of_the_area": 1.4, "mean_speed_1e5_m_s": 2.9}], "percent_of_the_projected_states_within_0.1_eV_of_the_Fermi_level_in_r²SCAN": {"Ru s": 1, "Ru p": 2, "Ru d": 86, "Al s": 1, "Al p": 10, "Al d": 1}, "notes_on_the_results": {"doubts": ["In HSE06 the program warned of a possible lower state, with a gap or unpaired spins, though true metals can get that warning too. A search of the primitive cell found one 0.98 meV an atom lower, with moments of up to 0.17 µB. All other HSE06 values here are of the higher state. In HSE06 the lower one's mean ρλ is 6.1e-16 Ω m², or 1.05 times the higher one's. Hybrids tend to overstate metals' magnetism, and no finer mesh was tried, so the real crystal may have no such state."]}, "run_times": ["r²SCAN relaxation of the crystal, with a search for lower electronic states, in our DFT code (2 atoms): 16 s on 16 vCPUs (AMD EPYC).", "PBEsol relaxation of the crystal, with a search for lower electronic states, in our DFT code (2 atoms): 10 s on 32 vCPUs (AMD EPYC).", "RPBE relaxation of the crystal, with a search for lower electronic states, in our DFT code (2 atoms): 9 s on 32 vCPUs (AMD EPYC).", "r²SCAN Fermi surface, in our DFT code (2 atoms): 4 s on 16 vCPUs (AMD EPYC).", "PBEsol Fermi surface, in our DFT code (2 atoms): 3 s on 16 vCPUs (AMD EPYC).", "RPBE Fermi surface, in our DFT code (2 atoms): 3 s on 16 vCPUs (AMD EPYC).", "r²SCAN with spin–orbit coupling Fermi surface, in our DFT code (2 atoms): 6 s on 16 vCPUs (AMD EPYC).", "LAK Fermi surface, in our DFT code (2 atoms): 5 s on 16 vCPUs (AMD EPYC).", "TASK Fermi surface, in our DFT code (2 atoms): 3 s on 16 vCPUs (AMD EPYC).", "HSE06 Fermi surface, in our DFT code (2 atoms): 6 s on 16 vCPUs (AMD EPYC).", "HSE06 Fermi surface after a search for lower electronic states, in our DFT code (2 atoms): 40 s on 16 vCPUs (AMD EPYC)."]}